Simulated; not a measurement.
{"series": "Pairs of N on a site of O with a defect on a site of Sn in rutile SnO2, at the charge 0", "what_changes": "the partner", "about": "These values are gathered from the members' own records, and the series may have further members that aren't given here. A pair of members is compared in the methods that have both. The methods disagree on it if two put it in opposite orders, each by more than any stated margin, and it's otherwise too close to tell if one is within that margin. Signs are counted likewise. A percentage is null where the mean size is within the margin. Agreement between methods doesn't show that they're right.", "quantities": [{"quantity": "the relaxation volume, in Å³", "methods_and_checks": ["Plane-wave PAW DFT, from supercells' stresses, with each method on its own lattice. Against measurements, and as a share of their mean size, HSE06 missed the volumes of 12 dopants in Si, Ge, GaAs and diamond by 20% on average, the pressure shifts of 16 levels in Si, Ge, GaAs and InP by 19%, and the traceless dipoles of 6 defects in Si and diamond by 26%, with every clear sign right. Most of those levels' shifts are largely the band's own. No other host was checked, and so no oxide or nitride."], "members": [{"member": "Nb on a site of Sn", "HSE06": 0.0, "DD-r²SCAN": 0.5, "r²SCAN": 0.3}, {"member": "Sb on a site of Sn", "HSE06": -0.5, "DD-r²SCAN": -0.5, "r²SCAN": -0.3}, {"member": "Ta on a site of Sn", "HSE06": -0.1, "DD-r²SCAN": 0.3, "r²SCAN": -0.1}, {"member": "Zn on a site of Sn", "HSE06": 3.6, "DD-r²SCAN": 3.0, "r²SCAN": 2.9}], "agreement": {"margin": 0.7, "all methods": {"on_each_member's_sign": {"agree": 1, "disagree": 0, "too_close_to_tell": 3}, "on_each_pair's_order": {"agree": 3, "disagree": 0, "too_close_to_tell": 3}}, "DD-r²SCAN against HSE06": {"on_each_member's_sign": {"agree": 1, "disagree": 0, "too_close_to_tell": 3}, "on_each_pair's_order": {"agree": 3, "disagree": 0, "too_close_to_tell": 3}, "mean_difference": 0.075, "mean_absolute_difference_as_percent_of_the_mean_size": 35.7, "mean_absolute_difference_in_changes_between_members_as_percent_of_their_mean_size": 29.8}, "r²SCAN against HSE06": {"on_each_member's_sign": {"agree": 1, "disagree": 0, "too_close_to_tell": 3}, "on_each_pair's_order": {"agree": 3, "disagree": 0, "too_close_to_tell": 3}, "mean_difference": -0.05, "mean_absolute_difference_as_percent_of_the_mean_size": 28.6, "mean_absolute_difference_in_changes_between_members_as_percent_of_their_mean_size": 25.8}}}]}